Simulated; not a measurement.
{"formula": "SrAg2Al", "space_group": "P6_3/mmc", "property": "plasma frequency and Fermi velocity", "method": {"name": "r²SCAN", "program": "The DFT code and BoltzTraP2 26.3.1", "known_error": "In our tests on 28 metals, its plasma frequencies missed the measured ones by 13% in the median and were mostly too high, most of all in the magnets Fe and FeSn, at 1.7 and 2.6 times the measured."}, "notes": ["BoltzTraP2 interpolated the bands from 10584 irreducible k-points. The sums over the Fermi surface are at 300 K, without spin–orbit coupling. The plasma frequency is Drude's, unscreened. All electrons are taken to have one mean free path λ, which isn't calculated. Correlations that make electrons heavier are left out."], "values": {"plasma_frequency_eV": 6.01, "rms_fermi_velocity_1e5_m_per_s": 8.8, "resistivity_times_mean_free_path_1e-16_ohm_m2": 12.8, "lowest_plasma_frequency_eV": 3.12, "highest_plasma_frequency_eV": 7.02, "resistivity_times_mean_free_path_along_best_axis_1e-16_ohm_m2": 9.76, "resistivity_times_mean_free_path_along_worst_axis_1e-16_ohm_m2": 34.4}, "structure": {"cell": {"a": 4.579, "c": 10.847}, "sites": [["Sr", "2c", "1/3", "2/3", 0.25], ["Ag", "4f", "1/3", "2/3", 0.5475], ["Al", "2a", 0, 0, 0]], "relaxed_in": "r²SCAN", "starting_structure": "a guess, made by putting other elements into a known structure and scaling its cell"}, "ground_state": {"method": "r²SCAN", "program": "dft", "energy_above_hull_meV_per_atom": 35, "magnetic_order": "none"}, "notes_on_the_results": {"notes": ["The plasma frequency is 7.02 eV in the ab plane and 3.12 along c, with a root mean square of 6.01. On their own k-mesh, these sums have 0.44 states per eV and atom at the Fermi level.", "The resistivity times λ is 9.76 × 10⁻¹⁶ Ω m² in the ab plane and 34.4 along c, with a harmonic mean of 12.8."]}, "run_times": {"this_property": ["r²SCAN single point with band energies, 2 runs (8 atoms, 324 k-points): 18 s (bands at 42 k-points) and 26 s (bands at 96 k-points) on 4 vCPUs (Intel Xeon).", "r²SCAN single point with band energies, 20 runs (8 atoms, 324 k-points): from 9 s (bands at 220 k-points) to 57 s (bands at 1,323 k-points) on 16 vCPUs, summing to 7.8 min.", "BoltzTraP2, band interpolation and Boltzmann transport, 5 runs (8 atoms, 6 bands): from 11 s (220 irreducible k-points) to 21 s (1,386 irreducible k-points) on 4 vCPUs (Intel Xeon), summing to 69 s.", "BoltzTraP2, band interpolation and Boltzmann transport, 2 runs (8 atoms, 6 bands): 1.8 min (3,900 irreducible k-points) and 12 min (10,584 irreducible k-points) on 32 vCPUs (AMD EPYC).", "Together these used 9.5 vCPU-hours."]}}